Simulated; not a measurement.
{"film": "amorphous In–Ga oxide (In:Ga = 1:1)", "defect": "one added F", "method": "Plane-wave PAW DFT in our DFT code, at the one k-point (¼, ¼, ¼) and at the film's own fixed lattice. r²SCAN found the structures, with the middle of a smooth cutoff at 330 eV in the searches and then at 540 eV. HSE06, DD-PBE0 and HISS are single points at those structures, at 510 eV. DD-PBE0 has 1/ε∞ = 0.275 of exact exchange, by the film's calculated ε∞, and HISS is a double range-separated hybrid. An even number of electrons was relaxed without spin, and then tested for a lower magnetic state in r²SCAN, but not in the hybrids. \"HSE06, relaxed\" is no single point, but has each structure converged again in HSE06. At each charge DFT relaxed starting structures about the site. Where a first round of those gave a form of the wanted sort, with an even number of electrons, a learned potential proposed more. The lowest form of that sort was taken, which needn't be the lowest in the cell. Where hops were searched, it then settled, step by step, into any lower minimum that it reaches with its charge kept, either over less than 0.2 eV or, if that minimum is no hop away, by a way no higher than its lowest hop. The film wasn't annealed about it. Only the ion F⁻ was searched, between the film's atoms or in the place of an O that it pushes out. The first starts lay within about 3.5 Å of the chosen O, and were followed wherever they relaxed to. A hop moves the defect by over 1.5 Å, or changes which anions are bonded to each other. It keeps its charge all the way, and in r²SCAN has a barrier back of at least 0.15 eV. Ways on which the charge leaves for a band weren't aimed at, and don't count. A move of under 2.5 Å counts only if the ion both loses a metal and gains one. Changing places with an O was hardly searched. A hop may only cross the void that it's in, and leaving that can take several times as much, so the lowest doesn't show how mobile it is. A hop's barrier is r²SCAN's highest saddle over the start, with no zero-point energy or correction for images. Where it has several, those within 0.1 eV of that one were tested too, and some lower ones, as where its prefactor is large. Its rate adds the waiting time over any of them that lengthens the wait by a quarter or more in some method. An untested one may still be the slowest. A rate is along that one way, and counts no time in any minimum but the start. A hop's end may fall further. A single hop may be undone, so these aren't the activation energies of diffusion. Rates are from harmonic transition-state theory with quantum modes and no thermal expansion, times Skodje and Truhlar's tunnelling factor for a parabolic barrier. A prefactor is one saddle's rate divided by exp(−barrier/kT), so it includes the zero-point energy, which the barrier leaves out. Every method's rate has r²SCAN's prefactor, in which any other mode within 15 cm⁻¹ of zero counts as 15. A hop is a site's lowest of its sort in r²SCAN, even where the defect would sooner ionise. A site has no value where none of that sort was converged, and may have none where its search suggests a lower one, so those that have one needn't be typical. Nor has it one in a method in which the hop is shallow, with a filled level at its start or a counted saddle over the conduction edge or within 0.3 eV of it. Of a site's hops that end with the same sort of bonds among anions, only the lowest counts, and none does where a lower way was left unjoined. Two sites that lead to one form and hop count once. Each quantity is over the sites that have it in all the methods shown, if there are at least four, and a method that lacks over a fifth of its sites isn't shown. Any groups are by the metals about the defect's anion at the start.", "film's_making": "The film is modelled by 8 cubic, periodic and stoichiometric cells of 180 atoms, with no surface and no hydrogen of their own. A learned potential cooled each from a melt, at 10 K/ps from 1,900 to 700 K, at no pressure. r²SCAN relaxed the cells to zero pressure, though a cube keeps a shear stress of about 1 GPa, and aged them: it put a vacancy (neutral, and +2) or a proton at each O, or a hydride beside each metal atom, relaxed, undid that and relaxed again, and kept any form that was over 0.04 eV lower with no O–O or metal–metal bond. A wider search can still find lower ones. A sputtered or ALD film isn't made so, and its structure may differ.", "known_errors": {"hops": "At 14 sites of seven such defects in two compositions, r²SCAN's search was repeated with about twice the starts and paths. Two, of F and Cl in an O's place, found lower starts and hadn't ended. Of the others' 14 lowest barriers, eight stayed within 0.05 eV, and six fell, by 3 to 23%, so a lower hop is often missed. Converged again in cells four times as large, in r²SCAN at the lower cutoff, 13 barriers moved by 0.06 eV (root mean square; 4% of their mean), and one of them by about 20%. Another, which moves 26 atoms, didn't converge there. At the same structures, 94 r²SCAN barriers, none of them O₂'s, differed in VASP by 0.05 eV (root mean square; 4% of their mean), and the oxide ion's by 9%. Against the RPA at the same structures, 131 barriers of F, Cl, N₂ and the oxide ion differed by 8% in r²SCAN, 4% in HSE06, 5% in DD-PBE0 and 14% in HISS (root mean squares, over their mean of 1.3 eV). These defects' prefactors weren't tested, and nor was the harmonic approximation."}, "lab_check": {"hops": "We know of no measured barrier or rate that is surely this defect's, so these values are unchecked."}, "density_g/cm³": 6.02, "sites": "16 in 8 cells, each an O that was chosen at random, apart from its cell's others", "sites_at_which_a_hop_was_found,_by_charge": {"−1": 16}, "the barrier of the lowest hop found at charge −1 (F moves to another place), in eV": {"sites": 15, "mean": {"r²SCAN": 0.99, "HSE06": 1.0, "DD-PBE0": 1.01, "HISS": 1.06, "HSE06, relaxed": 1.01}, "standard_deviation": {"r²SCAN": 0.25, "HSE06": 0.27, "DD-PBE0": 0.28, "HISS": 0.37, "HSE06, relaxed": 0.26}, "least": {"r²SCAN": 0.5, "HSE06": 0.36, "DD-PBE0": 0.33, "HISS": 0.15, "HSE06, relaxed": 0.41}, "most": {"r²SCAN": 1.47, "HSE06": 1.42, "DD-PBE0": 1.45, "HISS": 1.59, "HSE06, relaxed": 1.42}, "HSE06's_mean_by_the_metals": {"In2": "1.20 at 3 sites", "In3": "0.79 at 4 sites", "InGa": "1.15 at 3 sites"}}, "log10 of the rate per second of the lowest hop found at charge −1 (F moves to another place), at 100 °C": {"sites": 15, "mean": {"r²SCAN": -0.6, "HSE06": -0.7, "DD-PBE0": -0.8, "HISS": -1.5, "HSE06, relaxed": -0.8}, "standard_deviation": {"r²SCAN": 3.2, "HSE06": 3.3, "DD-PBE0": 3.4, "HISS": 4.2, "HSE06, relaxed": 3.3}}, "log10 of the rate per second of the lowest hop found at charge −1 (F moves to another place), at 250 °C": {"sites": 15, "mean": {"r²SCAN": 3.2, "HSE06": 3.2, "DD-PBE0": 3.1, "HISS": 2.6, "HSE06, relaxed": 3.1}, "standard_deviation": {"r²SCAN": 2.4, "HSE06": 2.3, "DD-PBE0": 2.4, "HISS": 2.9, "HSE06, relaxed": 2.3}}, "log10 of the rate per second of the lowest hop found at charge −1 (F moves to another place), at 400 °C": {"sites": 15, "mean": {"r²SCAN": 5.4, "HSE06": 5.3, "DD-PBE0": 5.2, "HISS": 4.9, "HSE06, relaxed": 5.3}, "standard_deviation": {"r²SCAN": 1.9, "HSE06": 1.8, "DD-PBE0": 1.9, "HISS": 2.2, "HSE06, relaxed": 1.9}}}